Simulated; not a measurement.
{"material": "P4₂/mnm GeO₂(100) on Fddd Ag₂SO₄(111)", "family": "junctions of semiconductors and insulators", "design": {"substrate": "Ag2SO4", "film": "GeO2", "fit": 1}, "method": "One abrupt interface between two stoichiometric slabs in vacuum, at 0 K, with the film strained to the substrate. Each crystal was relaxed beforehand in r²SCAN+rVV10 in VASP. The learned potential PET-MAD ranked its faces and endings, and with D3 chose the arrangement, and but for a ferromagnet set the film's thinning and inner displacements and each slab's far face, which DFT holds as they are. r²SCAN+rVV10 in our DFT code (PAW, 480 eV, dipole correction) relaxed up to 6 Å on each side of the interface, and the same atoms of each slab alone, for up to three pairs of endings. The values are those of the pair with the highest work of separation less what its two cuts cost in the potential. Band edges are those of the unstrained bulk crystals in HSE06, plus any spin–orbit shift from r²SCAN in VASP, lined up by the atoms' potentials in each slab's middle, and followed to the interface along any field there.", "check_against_measurements": {"summary": "The valence offsets were compared with published measurements on 103 pairs, whatever face was measured, and the conduction offsets on 40, many of them derived from measured gaps. They were 0.91 and 0.93 eV off (root mean square). Half of the valence offsets were within 0.38 eV, but 19 missed by over 1 eV, and the worst by 3.9 eV. Sorted afterwards, those with a face that is said to be made neutral by a partly filled plane, or with a warning of a field, did no better than predicting no change, and those with a gap of over 6 eV were about 1.2 eV off. The work and the dipole are unchecked. About a fifth of the library was added after this comparison: most of its magnets, ordered alloys and semimetals, every crystal of over 24 atoms, and those with Pr, Nd or a noble gas.", "properties": {"valence offset": {"bar": "missed, with a mean error in a change of 0.92 eV, against a bar of 0.35 and 1.76 for predicting no change", "least_change_taken_as_resolved": "0.95 eV"}, "conduction offset": {"bar": "missed, with a mean error in a change of 0.70 eV, against a bar of 0.35 and 1.42 for predicting no change", "least_change_taken_as_resolved": "0.95 eV"}}}, "known_limit": "Our DFT code often warns that a k-mesh, which is shifted off Γ, lacks the crystal's symmetry. For 107 bulk crystals with that warning, the HSE06 gaps were within 0.1 eV of VASP's. Its effect on the slabs is untested.", "warnings": ["Nothing tests whether the two crystals would react, or whether this interface could be grown. Other faces, endings or oxygen contents can give very different values."], "caution": "Some of these results are doubtful; see the notes after them.", "substrate": {"formula": "Ag2SO4", "space_group": "Fddd", "lattice_lengths_A": [5.774, 10.155, 12.617], "face": "(111)", "cells_in_the_ending": 1, "outer_planes_before_relaxing": "Ag, O₂ at 0.8 Å, AgO₂ at 1.3 Å, S at 1.5 Å", "hse06_gap_eV": 3.16, "spin_orbit_coupling_included": true, "bare_ionisation_energy_eV": 6.61, "bare_electron_affinity_eV": 3.45}, "film": {"formula": "GeO2", "space_group": "P4_2/mnm", "lattice_lengths_A": [4.4, 4.4, 2.875], "face": "(100)", "cells_in_the_ending": 1, "outer_planes_before_relaxing": "O, Ge at 0.9 Å, O at 1.7 Å, O at 2.2 Å", "hse06_gap_eV": 3.75, "spin_orbit_coupling_included": true, "bare_ionisation_energy_eV": 9.62, "bare_electron_affinity_eV": 5.87}, "fit": "6 cells of GeO₂(100) on 2 of Ag₂SO₄(111), with [001] along [1-10], in 79.3 Å² and 256 atoms; the film is strained by +2.9% and +1.5% in the plane and −2.3% along its normal", "values": {"valence_offset_eV": -2.76, "conduction_offset_eV": -2.17, "work_of_separation_J_per_m2": 0.36, "shortest_distance_across_A": 2.42, "interface_dipole_eV": 0.25, "alignment": "staggered (type II), with the lower conduction edge in GeO₂ and the higher valence edge in Ag₂SO₄"}, "standard_errors": {"valence_offset_eV": 0.2, "conduction_offset_eV": 0.2}, "definitions": {"valence_offset_eV": "The film's valence edge less the substrate's.", "conduction_offset_eV": "The film's conduction edge less the substrate's.", "work_of_separation_J_per_m2": "The energy to part the interface into two relaxed slabs, with the film still strained.", "shortest_distance_across_A": "The shortest distance between an atom of the substrate and one of the film.", "interface_dipole_eV": "How far joining raises the film's levels against the substrate's, from where a common vacuum level puts them.", "standard_errors": "Rough allowances for tied endings, a field in a slab or charge in r²SCAN's bands. They aren't statistical, and leave out the method's own error."}, "search": ["the learned potential PET-MAD, with D3's dispersion, relaxed 32 placings, and has a work of separation of 0.42 J/m² for this one", "Ag₂SO₄ ends, before relaxing and in one cell of its face, in Ag, O₂ at 0.8 Å, AgO₂ at 1.3 Å, S at 1.5 Å", "GeO₂ ends, before relaxing and in one cell of its face, in O, Ge at 0.9 Å, O at 1.7 Å, O at 2.2 Å"], "other_endings": [], "bonding": "shortest distance across 2.42 Å (O–Ag, the film's atom first); contacts within 1.17 times their covalent radii and 0.7 Å of both atoms' shortest: O–Ag 2.5 per nm² at 2.42–2.44 Å", "structure": {"cell_A": [[5.841, 0.0, 0.0], [2.854, 13.579, 0.0], [0.0, 0.0, 50.4]], "symbols": "Ag O O Ag O O S S O O Ag O O Ag Ag O O Ag O O S S O O Ag O O Ag Ag O O Ag O O S S O O Ag O O Ag Ag O O Ag O O S S O O Ag O O Ag Ag O O Ag O O S S O O Ag O O Ag Ag O O Ag O O S S O O Ag O O Ag Ag O O Ag O O S S O O Ag O O Ag Ag O O Ag O O S S O O Ag O O Ag O Ge O O Ge O O Ge O O Ge O O Ge O O Ge O O Ge O O Ge O O Ge O O Ge O O Ge O O Ge O O Ge O O Ge O O Ge O O Ge O O Ge O O Ge O O Ge O O Ge O O Ge O O Ge O O Ge O O Ge O O Ge O O Ge O O Ge O O Ge O O Ge O O Ge O O Ge O O Ge O O Ge O O Ge O O Ge O O Ge O O Ge O O Ge O O Ge O O Ge O O Ge O O Ge O O Ge O O Ge O O Ge O O Ge O O Ge O O Ge O", "substrate_atoms": 112, "positions_from_the_learned_potential_A": [[1.63, 2.11, 7.09], [3.86, 2.68, 7.3], [5.58, 0.97, 7.04], [4.53, 4.85, 7.94], [1.04, 4.24, 7.97], [3.43, 0.43, 8.04], [4.5, 1.47, 7.9], [1.54, 4.61, 9.31], [2.63, 5.6, 9.21], [5.04, 1.82, 9.25], [1.68, 1.05, 9.71], [6.26, 5.17, 10.11], [2.08, 3.4, 10.02], [4.43, 3.87, 10.71], [4.33, 0.47, 11.14], [1.02, 1.08, 11.99], [3.96, 5.96, 12.16], [1.47, 3.37, 12.44], [3.94, 2.42, 12.53], [1.62, 5.73, 12.72], [2.79, 6.64, 12.76], [4.28, 2.78, 13.92], [5.45, 3.69, 13.96], [1.7, 0.22, 14.15], [5.6, 6.05, 14.24], [3.11, 3.47, 14.52], [4.62, 1.56, 14.69], [1.25, 2.19, 15.41], [2.96, 5.38, 15.93], [5.44, 6.01, 16.66], [1.11, 4.1, 16.82], [4.45, 1.52, 17.1], [1.09, 0.56, 17.19], [4.6, 3.88, 17.39], [5.77, 4.79, 17.42], [1.43, 0.93, 18.59], [2.6, 1.84, 18.62], [6.11, 5.15, 18.82], [2.75, 4.19, 18.91], [6.1, 1.61, 19.19], [3.19, 6.49, 19.35], [4.32, 0.37, 20.14], [5.65, 3.68, 20.72], [2.19, 4.25, 21.28], [3.78, 2.42, 21.23], [2.65, 6.59, 21.74], [5.01, 5.78, 21.95], [1.52, 2.08, 22.06], [2.66, 3.02, 22.01], [5.56, 6.02, 23.32], [6.69, 7.01, 23.24], [3.14, 3.37, 23.36], [5.41, 2.54, 23.57], [4.52, 6.59, 24.19], [6.12, 4.75, 23.84], [2.59, 5.44, 24.44], [3.05, 8.9, 7.09], [5.28, 9.47, 7.3], [7.01, 7.76, 7.04], [5.95, 11.64, 7.94], [2.47, 11.03, 7.97], [4.86, 7.22, 8.04], [5.93, 8.26, 7.9], [2.96, 11.4, 9.31], [4.06, 12.39, 9.21], [6.46, 8.61, 9.25], [3.11, 7.84, 9.71], [7.68, 11.96, 10.11], [3.5, 10.19, 10.02], [5.86, 10.66, 10.71], [5.76, 7.26, 11.14], [2.45, 7.87, 11.99], [5.39, 12.75, 12.16], [2.89, 10.16, 12.44], [5.37, 9.2, 12.53], [3.04, 12.52, 12.72], [4.21, 13.43, 12.76], [5.71, 9.57, 13.92], [6.88, 10.48, 13.96], [3.12, 7.01, 14.15], [7.03, 12.84, 14.24], [4.54, 10.26, 14.52], [6.05, 8.35, 14.69], [2.68, 8.98, 15.41], [4.39, 12.17, 15.93], [6.86, 12.8, 16.66], [2.53, 10.89, 16.82], [5.88, 8.31, 17.1], [2.52, 7.35, 17.19], [6.03, 10.67, 17.39], [7.2, 11.58, 17.42], [2.85, 7.72, 18.59], [4.03, 8.63, 18.62], [7.54, 11.94, 18.82], [4.17, 10.98, 18.91], [7.52, 8.4, 19.19], [4.62, 13.28, 19.35], [5.74, 7.11, 20.15], [7.21, 10.34, 20.72], [3.81, 11.0, 21.32], [5.31, 9.09, 21.32], [4.27, 13.3, 21.79], [6.83, 12.39, 21.82], [3.04, 8.9, 22.2], [4.23, 9.78, 22.07], [7.13, 12.8, 23.24], [5.38, 0.24, 23.23], [4.75, 10.16, 23.4], [6.99, 9.3, 23.87], [5.92, 13.38, 23.82], [7.62, 11.6, 23.98], [4.05, 12.02, 24.54], [6.03, 2.12, 43.36], [4.57, 1.63, 42.39], [0.21, 0.56, 41.59], [4.58, 2.92, 41.08], [6.04, 3.81, 40.24], [4.6, 0.11, 39.37], [6.04, 2.37, 38.97], [4.59, 1.54, 38.09], [0.21, 0.72, 37.21], [4.58, 2.98, 36.82], [6.04, 3.8, 35.94], [4.6, 0.1, 35.06], [6.05, 2.37, 34.67], [4.59, 1.54, 33.79], [0.21, 0.72, 32.91], [4.58, 2.98, 32.52], [6.04, 3.8, 31.64], [4.59, 0.1, 30.75], [6.05, 2.37, 30.36], [4.59, 1.53, 29.52], [0.21, 0.66, 28.65], [4.59, 2.81, 28.17], [6.04, 3.87, 27.34], [7.44, 13.48, 26.39], [3.06, 11.17, 43.36], [7.45, 10.68, 42.39], [3.09, 9.61, 41.59], [7.45, 11.97, 41.08], [3.07, 12.86, 40.24], [7.47, 9.16, 39.37], [3.08, 11.43, 38.97], [7.47, 10.59, 38.09], [3.09, 9.77, 37.21], [7.46, 12.03, 36.82], [3.07, 12.86, 35.94], [7.47, 9.16, 35.06], [3.08, 11.42, 34.67], [7.47, 10.59, 33.79], [3.09, 9.77, 32.91], [7.46, 12.03, 32.52], [3.07, 12.86, 31.64], [7.47, 9.16, 30.74], [3.08, 11.43, 30.34], [7.46, 10.58, 29.5], [3.08, 9.71, 28.61], [7.45, 11.87, 28.13], [3.04, 12.94, 27.38], [7.45, 8.88, 26.3], [3.11, 2.12, 43.36], [1.65, 1.63, 42.39], [3.13, 0.56, 41.59], [1.66, 2.92, 41.08], [3.12, 3.81, 40.24], [1.68, 0.11, 39.37], [3.12, 2.37, 38.97], [1.67, 1.54, 38.09], [3.13, 0.72, 37.21], [1.66, 2.98, 36.82], [3.12, 3.8, 35.94], [1.68, 0.1, 35.06], [3.13, 2.37, 34.67], [1.67, 1.54, 33.79], [3.13, 0.72, 32.91], [1.66, 2.98, 32.52], [3.12, 3.8, 31.64], [1.67, 0.1, 30.75], [3.12, 2.37, 30.36], [1.66, 1.53, 29.52], [3.12, 0.66, 28.64], [1.66, 2.81, 28.14], [3.13, 3.84, 27.39], [4.49, 13.45, 26.37], [5.98, 11.17, 43.36], [4.53, 10.68, 42.39], [6.01, 9.61, 41.59], [4.53, 11.97, 41.08], [5.99, 12.86, 40.24], [4.55, 9.16, 39.37], [6.0, 11.43, 38.97], [4.55, 10.59, 38.09], [6.01, 9.77, 37.21], [4.54, 12.03, 36.82], [5.99, 12.86, 35.94], [4.55, 9.16, 35.06], [6.0, 11.42, 34.67], [4.55, 10.59, 33.79], [6.01, 9.77, 32.91], [4.54, 12.03, 32.52], [5.99, 12.86, 31.64], [4.55, 9.16, 30.74], [6.0, 11.43, 30.34], [4.54, 10.59, 29.49], [6.01, 9.71, 28.61], [4.54, 11.87, 28.12], [5.98, 12.96, 27.35], [4.53, 8.93, 26.34], [6.01, 6.65, 43.36], [4.55, 6.16, 42.39], [6.03, 5.08, 41.59], [4.56, 7.44, 41.08], [6.01, 8.33, 40.24], [4.57, 4.64, 39.37], [6.02, 6.9, 38.97], [4.57, 6.07, 38.09], [6.03, 5.24, 37.21], [4.56, 7.5, 36.82], [6.02, 8.33, 35.94], [4.57, 4.63, 35.06], [6.02, 6.89, 34.67], [4.57, 6.07, 33.79], [6.03, 5.24, 32.91], [4.56, 7.5, 32.52], [6.02, 8.33, 31.64], [4.58, 4.63, 30.74], [6.03, 6.9, 30.33], [4.57, 6.07, 29.49], [6.04, 5.19, 28.6], [4.56, 7.34, 28.11], [5.98, 8.41, 27.32], [4.57, 4.29, 26.33], [3.09, 6.65, 43.36], [1.63, 6.16, 42.39], [3.11, 5.08, 41.59], [1.63, 7.44, 41.08], [3.09, 8.33, 40.24], [1.65, 4.64, 39.37], [3.1, 6.9, 38.97], [1.65, 6.07, 38.09], [3.11, 5.24, 37.21], [1.64, 7.5, 36.82], [3.1, 8.33, 35.94], [1.65, 4.63, 35.06], [3.1, 6.89, 34.67], [1.65, 6.07, 33.79], [3.11, 5.24, 32.91], [1.64, 7.5, 32.52], [3.1, 8.33, 31.64], [1.65, 4.63, 30.74], [3.11, 6.9, 30.33], [1.65, 6.07, 29.49], [3.12, 5.18, 28.61], [1.64, 7.35, 28.1], [3.08, 8.42, 27.32], [1.69, 4.34, 26.36]], "relaxed_positions_A": [[1.63, 2.11, 7.09], [3.86, 2.68, 7.3], [5.58, 0.97, 7.04], [4.53, 4.85, 7.94], [1.04, 4.24, 7.97], [3.43, 0.43, 8.04], [4.5, 1.47, 7.9], [1.54, 4.61, 9.31], [2.63, 5.6, 9.21], [5.04, 1.82, 9.25], [1.68, 1.05, 9.71], [6.26, 5.17, 10.11], [2.08, 3.4, 10.02], [4.43, 3.87, 10.71], [4.33, 0.47, 11.14], [1.02, 1.08, 11.99], [3.96, 5.96, 12.16], [1.47, 3.37, 12.44], [3.94, 2.42, 12.53], [1.62, 5.73, 12.72], [2.79, 6.64, 12.76], [4.28, 2.78, 13.92], [5.45, 3.69, 13.96], [1.7, 0.22, 14.15], [5.6, 6.05, 14.24], [3.11, 3.47, 14.52], [4.62, 1.56, 14.69], [1.25, 2.19, 15.41], [2.96, 5.38, 15.93], [5.44, 6.01, 16.66], [1.11, 4.1, 16.82], [4.45, 1.52, 17.1], [1.09, 0.56, 17.19], [4.6, 3.88, 17.39], [5.77, 4.79, 17.42], [1.43, 0.93, 18.59], [2.6, 1.84, 18.62], [6.11, 5.15, 18.82], [2.75, 4.19, 18.91], [6.1, 1.61, 19.19], [3.19, 6.49, 19.37], [4.27, 0.36, 20.09], [5.65, 3.69, 20.66], [2.2, 4.22, 21.31], [3.81, 2.39, 21.29], [2.64, 6.55, 21.7], [5.01, 5.78, 22.0], [1.53, 2.04, 22.08], [2.67, 2.99, 22.04], [5.59, 6.03, 23.36], [6.71, 7.01, 23.27], [3.13, 3.34, 23.4], [5.44, 2.55, 23.49], [4.56, 6.58, 24.26], [6.16, 4.75, 23.87], [2.62, 5.46, 24.38], [3.05, 8.9, 7.09], [5.28, 9.47, 7.3], [7.01, 7.76, 7.04], [5.95, 11.64, 7.94], [2.47, 11.03, 7.97], [4.86, 7.22, 8.04], [5.93, 8.26, 7.9], [2.96, 11.4, 9.31], [4.06, 12.39, 9.21], [6.46, 8.61, 9.25], [3.11, 7.84, 9.71], [7.68, 11.96, 10.11], [3.5, 10.19, 10.02], [5.86, 10.66, 10.71], [5.76, 7.26, 11.14], [2.45, 7.87, 11.99], [5.39, 12.75, 12.16], [2.89, 10.16, 12.44], [5.37, 9.2, 12.53], [3.04, 12.52, 12.72], [4.21, 13.43, 12.76], [5.71, 9.57, 13.92], [6.88, 10.48, 13.96], [3.12, 7.01, 14.15], [7.03, 12.84, 14.24], [4.54, 10.26, 14.52], [6.05, 8.35, 14.69], [2.68, 8.98, 15.41], [4.39, 12.17, 15.93], [6.86, 12.8, 16.66], [2.53, 10.89, 16.82], [5.88, 8.31, 17.1], [2.52, 7.35, 17.19], [6.03, 10.67, 17.39], [7.2, 11.58, 17.42], [2.85, 7.72, 18.59], [4.03, 8.63, 18.62], [7.54, 11.94, 18.82], [4.17, 10.98, 18.91], [7.52, 8.4, 19.19], [4.62, 13.28, 19.36], [5.71, 7.11, 20.11], [7.24, 10.35, 20.66], [3.81, 10.98, 21.35], [5.34, 9.09, 21.34], [4.29, 13.29, 21.73], [6.81, 12.38, 21.87], [3.05, 8.84, 22.16], [4.23, 9.75, 22.08], [7.13, 12.8, 23.27], [5.4, 0.21, 23.25], [4.72, 10.08, 23.44], [7.03, 9.34, 23.71], [5.94, 13.41, 23.87], [7.6, 11.6, 24.04], [4.08, 12.07, 24.4], [6.02, 2.11, 43.3], [4.57, 1.62, 42.33], [0.21, 0.55, 41.53], [4.57, 2.91, 41.02], [6.03, 3.8, 40.18], [4.59, 0.1, 39.31], [6.04, 2.36, 38.91], [4.58, 1.53, 38.03], [0.21, 0.71, 37.15], [4.58, 2.97, 36.77], [6.03, 3.8, 35.88], [4.59, 0.1, 35.0], [6.04, 2.36, 34.62], [4.58, 1.53, 33.73], [0.21, 0.71, 32.85], [4.58, 2.97, 32.47], [6.03, 3.8, 31.58], [4.59, 0.11, 30.71], [6.05, 2.37, 30.32], [4.58, 1.54, 29.46], [0.2, 0.65, 28.62], [4.58, 2.82, 28.13], [6.04, 3.89, 27.28], [7.44, 13.53, 26.38], [3.06, 11.16, 43.3], [7.44, 10.67, 42.33], [3.08, 9.6, 41.53], [7.45, 11.96, 41.02], [3.07, 12.85, 40.18], [7.47, 9.16, 39.31], [3.08, 11.42, 38.91], [7.46, 10.58, 38.03], [3.08, 9.76, 37.15], [7.45, 12.02, 36.77], [3.07, 12.85, 35.88], [7.47, 9.15, 35.0], [3.08, 11.41, 34.62], [7.46, 10.58, 33.73], [3.08, 9.76, 32.85], [7.45, 12.02, 32.47], [3.07, 12.85, 31.58], [7.46, 9.15, 30.7], [3.07, 11.43, 30.29], [7.45, 10.58, 29.43], [3.07, 9.7, 28.57], [7.44, 11.87, 28.07], [3.04, 12.95, 27.33], [7.44, 8.89, 26.26], [3.1, 2.11, 43.3], [1.65, 1.62, 42.33], [3.13, 0.55, 41.53], [1.65, 2.91, 41.02], [3.11, 3.8, 40.18], [1.67, 0.1, 39.31], [3.12, 2.36, 38.91], [1.66, 1.53, 38.03], [3.13, 0.71, 37.15], [1.66, 2.97, 36.77], [3.11, 3.8, 35.88], [1.67, 0.1, 35.0], [3.12, 2.36, 34.62], [1.66, 1.53, 33.73], [3.13, 0.71, 32.85], [1.66, 2.97, 32.47], [3.11, 3.8, 31.58], [1.67, 0.1, 30.71], [3.11, 2.38, 30.31], [1.66, 1.53, 29.46], [3.12, 0.65, 28.61], [1.66, 2.81, 28.09], [3.13, 3.84, 27.33], [4.49, 13.48, 26.35], [5.98, 11.16, 43.3], [4.52, 10.67, 42.33], [6.0, 9.6, 41.53], [4.53, 11.96, 41.02], [5.99, 12.85, 40.18], [4.55, 9.16, 39.31], [6.0, 11.42, 38.91], [4.54, 10.58, 38.03], [6.0, 9.76, 37.15], [4.53, 12.02, 36.77], [5.99, 12.85, 35.88], [4.55, 9.15, 35.0], [6.0, 11.41, 34.62], [4.54, 10.58, 33.73], [6.0, 9.76, 32.85], [4.53, 12.02, 32.47], [5.99, 12.85, 31.58], [4.55, 9.15, 30.69], [5.99, 11.43, 30.3], [4.54, 10.58, 29.42], [6.0, 9.69, 28.57], [4.53, 11.88, 28.08], [5.98, 12.97, 27.3], [4.53, 8.97, 26.32], [6.0, 6.64, 43.3], [4.54, 6.15, 42.33], [6.03, 5.07, 41.53], [4.55, 7.43, 41.02], [6.01, 8.32, 40.18], [4.57, 4.63, 39.31], [6.02, 6.89, 38.91], [4.56, 6.06, 38.03], [6.03, 5.23, 37.15], [4.55, 7.5, 36.77], [6.01, 8.32, 35.88], [4.57, 4.62, 35.0], [6.02, 6.88, 34.62], [4.56, 6.06, 33.73], [6.03, 5.23, 32.85], [4.55, 7.5, 32.47], [6.01, 8.32, 31.58], [4.57, 4.63, 30.69], [6.02, 6.91, 30.29], [4.57, 6.07, 29.43], [6.03, 5.18, 28.57], [4.56, 7.33, 28.05], [5.98, 8.41, 27.26], [4.56, 4.32, 26.31], [3.08, 6.64, 43.3], [1.62, 6.15, 42.33], [3.11, 5.07, 41.53], [1.63, 7.43, 41.02], [3.09, 8.32, 40.18], [1.65, 4.63, 39.31], [3.1, 6.89, 38.91], [1.64, 6.06, 38.03], [3.11, 5.23, 37.15], [1.63, 7.5, 36.77], [3.09, 8.32, 35.88], [1.65, 4.62, 35.0], [3.1, 6.88, 34.62], [1.64, 6.06, 33.73], [3.11, 5.23, 32.85], [1.63, 7.5, 32.47], [3.09, 8.32, 31.58], [1.65, 4.63, 30.7], [3.1, 6.91, 30.29], [1.65, 6.07, 29.43], [3.11, 5.17, 28.58], [1.64, 7.35, 28.06], [3.07, 8.42, 27.26], [1.69, 4.37, 26.33]], "largest_force_eV_per_A": 0.163}, "notes_on_the_results": {"warnings": ["In r²SCAN's narrower gaps the two crystals' bands overlap, so charge that passes between them may make the offsets too small."]}, "run_times": ["structure search with the learned potential PET-MAD and D3 (256 atoms): 1,048 s on 16 vCPUs (AMD EPYC).", "r²SCAN+rVV10 potentials and edges of a bulk crystal in our DFT code, 2 runs (6 to 14 atoms): 4 to 7 s each on 16 vCPUs (AMD EPYC).", "HSE06 band edges of a bulk crystal in our DFT code, 2 runs (6 to 14 atoms): 5 to 24 s each on 16 vCPUs (AMD EPYC).", "r²SCAN+rVV10 relaxation of a slab in our DFT code, 3 runs (112 to 256 atoms): 86 to 1,722 s each on 16 vCPUs (AMD EPYC, Intel Xeon).", "r²SCAN+rVV10 single point of a slab in our DFT code, 3 runs (112 to 256 atoms): 60 to 391 s each on 16 vCPUs (AMD EPYC, Intel Xeon)."]}